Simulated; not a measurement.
{"material": "R-3m Sr₃P₂O₈(01-12) on P3₁21 Te(10-10)", "family": "junctions of semiconductors and insulators", "design": {"substrate": "Te", "film": "Sr3P2O8", "fit": 1}, "method": "One abrupt interface between two stoichiometric slabs in vacuum, at 0 K, with the film strained to the substrate. Indices are on the axes of each space group's standard setting. Each crystal was relaxed beforehand in r²SCAN+rVV10 in VASP. The learned potential PET-MAD ranked its faces and endings, and with D3 chose the arrangement, and but for magnetic metals and some other magnets set the film's thinning and inner displacements and each slab's far face, which DFT holds as they are. r²SCAN+rVV10 in our DFT code (PAW, 480 eV, dipole correction) relaxed up to 6 Å on each side of the interface, and the same atoms of each slab alone, for up to three pairs of endings. The values are those of the pair with the highest work of separation less the cost of its two cuts, which is the potential's less what the bare slabs gain in DFT. Band edges are those of the unstrained bulk crystals in HSE06, plus any spin–orbit shift from r²SCAN in VASP, lined up by the atoms' potentials in each slab's middle, and followed to the interface along any field there.", "check_against_measurements": {"summary": "The valence offsets were compared with published measurements on 103 pairs, whatever face was measured, and the conduction offsets on 40, many of them derived from measured gaps. They were 0.91 and 0.93 eV off (root mean square). Half of the valence offsets were within 0.38 eV, but 19 missed by over 1 eV, and the worst by 3.9 eV. Sorted afterwards, those with a face that is said to be made neutral by a partly filled plane, or with a warning of a field, did no better than predicting no change, and those with a gap of over 6 eV were about 1.2 eV off. The work and the dipole are unchecked. About a fifth of the library was added after this comparison: most of its magnets, ordered alloys and semimetals, every crystal of over 24 atoms, and those with Pr, Nd or a noble gas.", "properties": {"valence offset": {"bar": "missed, with a mean error in a change of 0.92 eV, against a bar of 0.35 and 1.76 for predicting no change", "least_change_taken_as_resolved": "0.95 eV"}, "conduction offset": {"bar": "missed, with a mean error in a change of 0.70 eV, against a bar of 0.35 and 1.42 for predicting no change", "least_change_taken_as_resolved": "0.95 eV"}}}, "known_limit": "Our DFT code often warns that a k-mesh, which is shifted off Γ, lacks the crystal's symmetry. For 107 bulk crystals with that warning, the HSE06 gaps were within 0.1 eV of VASP's. Its effect on the slabs is untested.", "warnings": ["Nothing tests how far the two crystals would react in time, or whether this interface could be grown. Other faces, endings or oxygen contents can give very different values."], "substrate": {"formula": "Te", "space_group": "P3_121", "lattice_lengths_A": [4.467, 4.467, 5.95], "face": "(10-10)", "cells_in_the_ending": 1, "outer_planes_before_relaxing": "Te, Te at 1.0 Å, Te at 2.1 Å", "hse06_gap_eV": 0.41, "r2scan_rvv10_gap_without_spin_orbit_coupling_eV": 0.34, "spin_orbit_coupling_included": true, "bare_ionisation_energy_eV": 4.7, "bare_electron_affinity_eV": 4.29}, "film": {"formula": "Sr3P2O8", "space_group": "R-3m", "lattice_lengths_A": [5.363, 5.363, 19.742], "face": "(01-12)", "cells_in_the_ending": 1, "outer_planes_before_relaxing": "SrO, O at 0.4 Å, P at 1.1 Å, SrO₄ at 1.9 Å", "on_the_relaxed_bare_face": "each element's outermost atom lies at a depth of 0.0 Å for O, 0.5 Å for Sr and 1.1 Å for P", "note": "The lattice lengths are the unstrained crystal's, and the bare levels the strained film's.", "hse06_gap_eV": 7.53, "r2scan_rvv10_gap_without_spin_orbit_coupling_eV": 6.48, "spin_orbit_coupling_included": true, "bare_ionisation_energy_eV": 7.04, "bare_electron_affinity_eV": -0.49}, "fit": "2 cells of Sr₃P₂O₈(01-12) on 3 of Te(10-10), with [01-1-1] along [1-21-3], in 79.7 Å² and 184 atoms; the film is strained by +4.2% and −1.9% in the plane and −0.4% along its normal", "values": {"valence_offset_eV": -2.87, "conduction_offset_eV": 4.25, "work_of_separation_J_per_m2": 0.37, "shortest_distance_across_A": 2.64, "interface_dipole_eV": -0.53, "alignment": "straddling (type I), with the lower conduction edge in Te and the higher valence edge in Te"}, "standard_errors": {}, "definitions": {"valence_offset_eV": "The film's valence edge less the substrate's.", "conduction_offset_eV": "The film's conduction edge less the substrate's.", "work_of_separation_J_per_m2": "The energy to part the interface into two relaxed slabs, with the film still strained.", "shortest_distance_across_A": "The shortest distance between an atom of the substrate and one of the film.", "interface_dipole_eV": "How far joining raises the film's levels against the substrate's, from where a common vacuum level puts them."}, "search": ["the learned potential PET-MAD, with D3's dispersion, relaxed 32 placings, and has a work of separation of 0.42 J/m² for this one", "Te ends, before relaxing and in one cell of its face, in Te, Te at 1.0 Å, Te at 2.1 Å", "Sr₃P₂O₈ ends, before relaxing and in one cell of its face, in SrO, O at 0.4 Å, P at 1.1 Å, SrO₄ at 1.9 Å"], "other_endings": [], "bonding": "shortest distance across 2.64 Å (O–Te, the film's atom first); contacts within 1.17 times their covalent radii and 0.7 Å of both atoms' shortest: Sr–Te 2.5 per nm² at 3.57–3.79 Å", "structure": {"cell_A": [[4.467, 5.95, 0.0], [-8.933, 5.95, 0.0], [0.0, 0.0, 57.6]], "symbols": "Te Te Te Te Te Te Te Te Te Te Te Te Te Te Te Te Te Te Te Te Te Te Te Te Te Te Te Te Te Te Te Te Te Te Te Te Te Te Te Te Te Te Te Te Te Te Te Te Te Te Te Te Te Te O Sr O P O O Sr O O P O Sr O O Sr O P O O Sr O O P O Sr O O Sr O P O O Sr O O P O Sr O O Sr O P O O Sr O O P O Sr O O Sr O P O O Sr O O P O Sr O O Sr O P O O Sr O O P O Sr O O Sr O P O O Sr O O P O Sr O O Sr O P O O Sr O O P O Sr O O Sr O P O O Sr O O P O Sr O O Sr O P O O Sr O O P O Sr O", "substrate_atoms": 54, "positions_from_the_learned_potential_A": [[-1.72, 5.84, 6.75], [-3.4, 7.85, 7.66], [-1.65, 9.83, 8.77], [-3.89, 5.94, 10.67], [-1.18, 7.93, 11.68], [-3.87, 9.92, 12.71], [-1.64, 5.95, 14.52], [-3.42, 7.93, 15.55], [-1.64, 9.92, 16.58], [-3.87, 5.95, 18.39], [-1.18, 7.93, 19.42], [-3.87, 9.92, 20.44], [-1.64, 5.95, 22.26], [-3.42, 7.93, 23.29], [-1.66, 9.92, 24.29], [-3.89, 6.0, 26.29], [-1.17, 7.93, 27.28], [-3.73, 10.1, 28.12], [-6.18, 5.84, 6.75], [1.07, 1.9, 7.66], [2.82, 3.88, 8.77], [-8.36, 5.94, 10.67], [-5.65, 7.93, 11.68], [0.59, 3.97, 12.71], [-6.11, 5.95, 14.52], [1.05, 1.98, 15.55], [2.83, 3.97, 16.58], [-8.34, 5.95, 18.39], [-5.65, 7.93, 19.42], [0.59, 3.97, 20.44], [-6.11, 5.95, 22.26], [1.05, 1.98, 23.29], [2.82, 3.98, 24.3], [-8.4, 6.08, 26.11], [-5.56, 8.06, 27.32], [0.13, 4.01, 28.37], [2.75, 5.84, 6.75], [1.07, 7.85, 7.66], [-1.65, 3.88, 8.77], [0.57, 5.94, 10.67], [-1.18, 1.98, 11.68], [-3.87, 3.97, 12.71], [2.83, 5.95, 14.52], [1.05, 7.93, 15.55], [-1.64, 3.97, 16.58], [0.59, 5.95, 18.39], [-1.18, 1.98, 19.42], [-3.87, 3.97, 20.44], [2.83, 5.95, 22.26], [1.05, 7.93, 23.29], [-1.67, 3.97, 24.34], [0.51, 5.87, 26.28], [-1.33, 1.96, 27.21], [-3.85, 3.95, 28.23], [1.01, 5.13, 50.85], [-0.88, 7.11, 50.36], [-0.05, 2.85, 50.3], [0.44, 4.19, 49.78], [3.3, 6.17, 48.9], [1.15, 7.64, 49.0], [-3.27, 4.22, 48.76], [-0.7, 4.97, 49.0], [1.57, 3.84, 48.73], [2.3, 7.07, 48.14], [-1.37, 2.28, 47.49], [-0.93, 7.3, 47.05], [1.64, 6.22, 47.01], [-2.54, 5.15, 46.55], [0.03, 4.07, 46.51], [-3.98, 3.11, 46.12], [-3.18, 4.24, 45.46], [-0.17, 6.12, 44.78], [2.21, 4.57, 44.79], [2.31, 7.1, 44.68], [0.33, 2.13, 44.59], [-2.04, 3.68, 44.57], [-5.59, 9.95, 43.91], [-4.79, 11.08, 43.26], [0.12, 4.18, 42.95], [-1.76, 6.08, 42.82], [-1.53, 2.04, 42.36], [-3.41, 3.94, 42.23], [1.5, 5.95, 41.92], [2.31, 7.09, 41.27], [0.85, 3.01, 40.6], [-1.24, 4.44, 40.61], [-1.13, 6.97, 40.5], [1.35, 7.95, 40.4], [3.44, 6.53, 40.39], [-0.11, 3.87, 39.72], [0.7, 5.0, 39.08], [-3.33, 4.05, 38.76], [-0.74, 2.97, 38.64], [-0.51, 7.86, 38.18], [2.08, 6.78, 38.05], [-1.95, 5.82, 37.73], [-1.14, 6.96, 37.09], [-2.6, 2.88, 36.41], [-0.22, 1.33, 36.43], [-0.12, 3.86, 36.32], [2.37, 4.84, 36.22], [-0.01, 6.39, 36.21], [-8.03, 6.7, 35.54], [-7.23, 7.83, 34.87], [2.15, 6.88, 34.5], [-4.19, 2.83, 34.46], [0.56, 4.73, 33.98], [-1.38, 6.65, 33.91], [-0.92, 2.73, 33.56], [-0.13, 3.86, 32.88], [2.91, 5.98, 32.03], [0.66, 7.12, 32.26], [-3.51, 3.77, 32.23], [-1.11, 4.77, 32.11], [1.0, 3.27, 32.0], [1.82, 6.8, 31.24], [-2.14, 2.18, 30.74], [-1.38, 6.71, 30.59], [1.26, 5.89, 30.14], [-3.45, 8.1, 50.85], [-5.35, 10.08, 50.36], [-4.52, 5.82, 50.3], [-4.03, 7.16, 49.78], [-1.17, 9.14, 48.9], [-3.32, 10.62, 49.0], [-7.74, 7.2, 48.76], [-5.16, 7.95, 49.0], [-2.9, 6.82, 48.73], [-2.17, 10.05, 48.14], [-5.84, 5.25, 47.49], [-5.39, 10.28, 47.05], [-2.83, 9.19, 47.01], [-7.01, 8.12, 46.55], [-4.44, 7.04, 46.51], [-8.44, 6.09, 46.12], [-7.65, 7.22, 45.46], [-4.64, 9.09, 44.78], [-2.26, 7.54, 44.79], [-2.15, 10.08, 44.68], [-4.14, 5.1, 44.59], [-6.51, 6.66, 44.57], [-1.13, 6.98, 43.91], [-0.32, 8.11, 43.26], [-4.34, 7.15, 42.95], [-6.23, 9.05, 42.82], [-5.99, 5.01, 42.36], [-7.87, 6.91, 42.23], [-2.96, 8.93, 41.92], [-2.16, 10.06, 41.27], [-3.62, 5.99, 40.6], [-5.71, 7.41, 40.61], [-5.6, 9.94, 40.5], [-3.12, 10.92, 40.4], [-1.02, 9.5, 40.39], [-4.57, 6.85, 39.72], [-3.77, 7.98, 39.08], [-7.79, 7.02, 38.76], [-5.21, 5.95, 38.64], [-4.97, 10.83, 38.18], [-2.39, 9.76, 38.05], [-6.41, 8.8, 37.73], [-5.61, 9.93, 37.09], [-7.07, 5.86, 36.41], [-4.69, 4.31, 36.43], [-4.58, 6.84, 36.32], [-2.1, 7.82, 36.22], [-4.47, 9.37, 36.21], [-3.56, 3.73, 35.54], [-2.77, 4.87, 34.88], [-2.3, 9.85, 34.55], [-8.66, 5.79, 34.46], [-3.96, 7.7, 34.0], [-5.82, 9.59, 33.93], [-5.4, 5.68, 33.49], [-4.6, 6.84, 32.86], [-1.59, 8.86, 32.17], [-3.85, 10.03, 32.26], [-7.9, 6.67, 32.23], [-5.58, 7.74, 32.08], [-3.43, 6.27, 32.03], [-2.67, 9.63, 31.32], [-6.6, 4.98, 30.74], [-5.98, 9.77, 30.61], [-3.15, 8.64, 30.24]], "relaxed_positions_A": [[-1.72, 5.84, 6.75], [-3.4, 7.85, 7.66], [-1.65, 9.83, 8.77], [-3.89, 5.94, 10.67], [-1.18, 7.93, 11.68], [-3.87, 9.92, 12.71], [-1.64, 5.95, 14.52], [-3.42, 7.93, 15.55], [-1.64, 9.92, 16.58], [-3.87, 5.95, 18.39], [-1.18, 7.93, 19.42], [-3.87, 9.92, 20.44], [-1.64, 5.95, 22.26], [-3.42, 7.93, 23.29], [-1.65, 9.94, 24.28], [-3.86, 5.98, 26.29], [-1.2, 7.91, 27.22], [-3.71, 10.07, 28.09], [-6.18, 5.84, 6.75], [1.07, 1.9, 7.66], [2.82, 3.88, 8.77], [-8.36, 5.94, 10.67], [-5.65, 7.93, 11.68], [0.59, 3.97, 12.71], [-6.11, 5.95, 14.52], [1.05, 1.98, 15.55], [2.83, 3.97, 16.58], [-8.34, 5.95, 18.39], [-5.65, 7.93, 19.42], [0.59, 3.97, 20.44], [-6.11, 5.95, 22.26], [1.05, 1.98, 23.29], [2.83, 3.99, 24.29], [-8.35, 6.06, 26.08], [-5.56, 8.06, 27.27], [0.13, 4.01, 28.31], [2.75, 5.84, 6.75], [1.07, 7.85, 7.66], [-1.65, 3.88, 8.77], [0.57, 5.94, 10.67], [-1.18, 1.98, 11.68], [-3.87, 3.97, 12.71], [2.83, 5.95, 14.52], [1.05, 7.93, 15.55], [-1.64, 3.97, 16.58], [0.59, 5.95, 18.39], [-1.18, 1.98, 19.42], [-3.87, 3.97, 20.44], [2.83, 5.95, 22.26], [1.05, 7.93, 23.29], [-1.66, 3.98, 24.32], [0.54, 5.87, 26.25], [-1.32, 1.93, 27.14], [-3.83, 3.93, 28.2], [1.0, 5.12, 50.85], [-0.89, 7.1, 50.36], [-0.06, 2.84, 50.3], [0.43, 4.18, 49.78], [3.29, 6.16, 48.9], [1.14, 7.64, 49.0], [-3.29, 4.22, 48.76], [-0.71, 4.97, 49.0], [1.55, 3.84, 48.73], [2.29, 7.07, 48.14], [-1.38, 2.27, 47.49], [-0.94, 7.3, 47.05], [1.63, 6.21, 47.01], [-2.56, 5.15, 46.55], [0.02, 4.06, 46.51], [-3.99, 3.11, 46.11], [-3.19, 4.24, 45.46], [-0.18, 6.11, 44.78], [2.2, 4.56, 44.79], [2.3, 7.1, 44.68], [0.32, 2.12, 44.58], [-2.05, 3.68, 44.57], [-5.6, 9.95, 43.91], [-4.8, 11.08, 43.26], [0.11, 4.18, 42.95], [-1.77, 6.07, 42.82], [-1.54, 2.03, 42.36], [-3.42, 3.93, 42.23], [1.49, 5.95, 41.92], [2.3, 7.09, 41.27], [0.84, 3.01, 40.6], [-1.25, 4.43, 40.61], [-1.15, 6.97, 40.5], [1.34, 7.94, 40.4], [3.43, 6.52, 40.39], [-0.12, 3.87, 39.72], [0.69, 5.0, 39.08], [-3.34, 4.04, 38.76], [-0.75, 2.97, 38.64], [-0.52, 7.85, 38.18], [2.07, 6.78, 38.05], [-1.96, 5.82, 37.73], [-1.15, 6.95, 37.09], [-2.61, 2.88, 36.41], [-0.23, 1.33, 36.42], [-0.13, 3.86, 36.32], [2.36, 4.84, 36.22], [-0.02, 6.39, 36.21], [-8.04, 6.7, 35.54], [-7.24, 7.82, 34.87], [2.14, 6.88, 34.5], [-4.21, 2.82, 34.46], [0.55, 4.72, 33.98], [-1.38, 6.64, 33.91], [-0.93, 2.72, 33.54], [-0.13, 3.86, 32.87], [2.91, 5.98, 32.01], [0.66, 7.12, 32.25], [-3.5, 3.76, 32.25], [-1.11, 4.77, 32.1], [1.0, 3.27, 32.0], [1.81, 6.8, 31.23], [-2.16, 2.19, 30.72], [-1.38, 6.72, 30.58], [1.25, 5.88, 30.13], [-3.46, 8.1, 50.85], [-5.36, 10.08, 50.36], [-4.53, 5.82, 50.3], [-4.04, 7.16, 49.78], [-1.18, 9.14, 48.9], [-3.33, 10.62, 49.0], [-7.75, 7.19, 48.76], [-5.17, 7.94, 49.0], [-2.91, 6.82, 48.73], [-2.18, 10.05, 48.14], [-5.85, 5.25, 47.49], [-5.4, 10.27, 47.05], [-2.84, 9.19, 47.01], [-7.02, 8.12, 46.55], [-4.45, 7.04, 46.51], [-8.45, 6.09, 46.11], [-7.66, 7.22, 45.46], [-4.65, 9.09, 44.78], [-2.27, 7.54, 44.79], [-2.16, 10.07, 44.68], [-4.15, 5.1, 44.58], [-6.52, 6.65, 44.57], [-1.14, 6.97, 43.91], [-0.33, 8.1, 43.26], [-4.36, 7.15, 42.95], [-6.24, 9.05, 42.82], [-6.0, 5.01, 42.36], [-7.88, 6.91, 42.23], [-2.97, 8.92, 41.92], [-2.17, 10.06, 41.27], [-3.63, 5.98, 40.6], [-5.72, 7.41, 40.61], [-5.61, 9.94, 40.5], [-3.13, 10.92, 40.4], [-1.04, 9.5, 40.39], [-4.58, 6.84, 39.72], [-3.78, 7.97, 39.08], [-7.8, 7.02, 38.76], [-5.22, 5.94, 38.64], [-4.99, 10.83, 38.18], [-2.4, 9.75, 38.05], [-6.42, 8.79, 37.73], [-5.62, 9.93, 37.09], [-7.08, 5.85, 36.41], [-4.7, 4.3, 36.42], [-4.59, 6.83, 36.32], [-2.11, 7.81, 36.22], [-4.48, 9.37, 36.21], [-3.57, 3.73, 35.54], [-2.78, 4.86, 34.87], [-2.31, 9.85, 34.54], [-8.67, 5.79, 34.45], [-3.96, 7.69, 33.99], [-5.83, 9.58, 33.93], [-5.41, 5.68, 33.48], [-4.6, 6.83, 32.86], [-1.59, 8.86, 32.15], [-3.84, 10.03, 32.26], [-7.91, 6.67, 32.23], [-5.58, 7.74, 32.08], [-3.43, 6.27, 32.02], [-2.67, 9.63, 31.3], [-6.61, 4.98, 30.71], [-5.97, 9.79, 30.62], [-3.16, 8.63, 30.23]], "largest_force_eV_per_A": 0.066}, "run_times": ["structure search with the learned potential PET-MAD and D3 (184 atoms): 493 s on 16 vCPUs (AMD EPYC).", "r²SCAN+rVV10 potentials and edges of a bulk crystal in our DFT code, 2 runs (3 to 13 atoms): 4 to 6 s each on 16 vCPUs (AMD EPYC).", "HSE06 band edges of a bulk crystal in our DFT code, 2 runs (3 to 13 atoms): 7 to 11 s each on 16 vCPUs (AMD EPYC).", "r²SCAN+rVV10 relaxation of a slab in our DFT code, 3 runs (54 to 184 atoms): 93 to 779 s each on 16 vCPUs (Intel Xeon).", "r²SCAN+rVV10 single point of a slab in our DFT code, 3 runs (54 to 184 atoms): 46 to 743 s each on 16 vCPUs (Intel Xeon)."]}